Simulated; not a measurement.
{"property": "ideal shear strength", "host": "Ta3N5", "host_structure": "anosovite-type", "load": "shear on (1 1 0) along [1 -1 0]", "series": ["Ideal strengths of anosovite-type Ta3N5", "The ideal strength of anosovite-type crystals in shear on (1 1 0) along [1 -1 0]"], "definition": "The crystal's (1 1 0) planes, whose normal is z, are sheared evenly towards [1 -1 0], which is x, with its atoms and the other five stresses relaxed. The ideal strength is the first peak of the true stress against the engineering strain, along a path that keeps the cell's periodicity and the symmetry that the load leaves. It is an upper bound for a crystal with no defects, and real ones usually fail far below it.", "method": "r²SCAN, PBEsol and RPBE each relaxed the crystal and followed its own path, in VASP 6.6.1 (a patched build), in a cell of 16 atoms with 96 k-points and Gaussian smearing of 0.07 eV. All values are from plane waves to 600 eV and the PAW datasets Ta_sv_GW and N_GW_new. Stresses were corrected for the basis's Pulay stress. An optimiser of ours relaxed whatever the load's symmetry leaves free, until what was left should change the stress by about 1% or 0.02 GPa, though a point, even the peak, can be some 6% high where the crystal is about to give way. The highest point was then nudged, within that symmetry, and relaxed again more tightly. A fall of under 2% or 0.03 GPa isn't counted as a peak. The peak is the highest calculated point, so its strain can be off by half a step, and its stress can be about 2% low. HSE06 is a single point at r²SCAN's peak, on 16 k-points. Its stress is the slope of its energy along that path, with r²SCAN's change to the finer mesh added, so it only estimates its own peak. The runs had no spin. r²SCAN's path was tested near its highest stress, and further back if it was unstable there. The test took the phonons by finite displacements (Phonopy), at Γ alone, and long waves in every direction from the elastic constants under that stress. It misses instabilities at other wavevectors, and any that has healed by that strain. Wavevectors are in the conventional cell's reciprocal vectors. Gaps are those on the k-mesh. There is no spin–orbit coupling, zero-point motion or temperature.", "known_errors": "On the cases calculated so far, the main method missed its check against published measurements, most of them taken from abstracts or at second hand: a crystal's lowest limit in shear differed from the stress at an indenter's first pop-in by 38% (1.9 GPa) at the median of 22 crystals, and was the higher in 12, and the order was right in 83% of the pairs whose measurements differ by over 30%. In a sample of cases, a finer k-mesh with less smearing moved most peaks by under 1%, but several metals' by up to 7%. Where a curve pauses, the mesh can also decide whether that pause counts as the first peak, and so change the value severalfold. Single points in a second code, our DFT code, on the same structures gave most peak stresses within 2%, and all over 1 GPa within 6%. Where PBEsol's peak was estimated in the same way as HSE06's, as a test, it missed that functional's own by 1% at the median, but by over 10% in a few cases.", "peak_stress_GPa": {"r2SCAN": 16.0, "PBEsol": 15.3, "RPBE": 13.7, "HSE06": 16.3}, "agreement": "The methods span 2.6 GPa, or 17% of their mean size.", "strain_at_the_peak_percent": {"r2SCAN": 23.2, "PBEsol": 24.5, "RPBE": 21.0}, "how_the_path_ends": {"r2SCAN, PBEsol and RPBE": "The stress passes through a smooth peak."}, "earlier_instability": "In r²SCAN no tested phonon or long wave is clearly unstable at a strain of 21.0%, where the stress is 98% of its highest.", "peak_stress_over_modulus_under_this_load_r2SCAN": 0.209, "unstrained_crystal": {"space_group": "Cmcm (63)", "conventional_cell_to_which_the_indices_refer": {"r2SCAN": {"a_ang": 3.874, "b_ang": 10.262, "c_ang": 10.296}, "PBEsol": {"a_ang": 3.88, "b_ang": 10.22, "c_ang": 10.241}, "RPBE": {"a_ang": 3.921, "b_ang": 10.358, "c_ang": 10.399}}, "modulus_under_this_load_from_the_elastic_constants_r2SCAN_GPa": 76, "the_same_from_a_parabola_through_the_path's_first_three_points_r2SCAN_GPa": 77, "structure_r2SCAN": {"cell_ang": [[5.485, 0.0, 0.0], [-4.116, 0.0, 3.625], [0.0, -10.296, 0.0]], "atoms_ang": ["Ta 3.596 -2.574 0.713", "Ta -2.228 -7.722 2.912", "Ta 4.203 -5.765 0.484", "Ta -2.834 -0.617 3.141", "Ta 4.203 -9.679 0.484", "Ta -2.834 -4.531 3.141", "N -1.841 -2.574 2.766", "N 3.210 -7.722 0.859", "N 5.033 -1.223 0.170", "N -3.665 -6.371 3.454", "N 5.033 -3.925 0.170", "N -3.665 -9.073 3.454", "N 2.529 -0.762 1.116", "N -1.160 -5.910 2.509", "N 2.529 -4.386 1.116", "N -1.160 -9.534 2.509"]}}, "path_r2SCAN": {"columns": ["strain_percent", "stress_GPa", "energy_meV_per_atom", "volume_change_percent", "strain_along_z_percent", "the_Ta–N_bond_that_stretches_most_ang", "gap_eV"], "rows": ["0.0 | -0.01 | 0.0 | 0.0 | 0.0 | 2.034 | 1.63", "1.4 | 1.08 | 0.6 | 0.0 | -0.1 | 2.034 | 1.6", "3.5 | 2.76 | 3.8 | -0.1 | -0.4 | 2.037 | 1.54", "7.0 | 5.69 | 15.6 | -0.3 | -0.7 | 2.045 | 1.44", "10.5 | 8.71 | 35.8 | -0.5 | -0.9 | 2.062 | 1.33", "14.0 | 11.6 | 64.5 | -0.9 | -1.1 | 2.091 | 1.2", "17.5 | 14.2 | 101.2 | -1.3 | -1.0 | 2.138 | 0.99", "21.0 | 15.7 | 143.7 | -1.5 | -0.7 | 2.215 | 0.91", "23.2 | 16.0 | 171.2 | -1.4 | -0.2 | 2.278 | 0.99", "24.5 | 15.8 | 188.5 | -1.2 | 0.3 | 2.323 | 1.09", "26.2 | 15.3 | 210.1 | -0.6 | 1.2 | 2.39 | 1.28", "28.0 | 13.8 | 230.0 | 0.6 | 3.0 | 2.491 | 1.45"]}, "tests_of_stability_r2SCAN": {"columns": ["strain_percent", "lowest_phonon", "stiffness_of_the_softest_long_wave_GPa"], "rows": ["21.0 | 2.04 THz at Γ | 26.5"]}, "path_PBEsol_strain_percent_and_stress_GPa": "0.0 0.01; 1.4 1.0; 3.5 2.54; 7.0 5.22; 10.5 8.01; 14.0 10.7; 17.5 13.0; 21.0 14.6; 24.5 15.3; 28.0 14.9", "path_RPBE_strain_percent_and_stress_GPa": "0.0 -0.01; 1.4 0.99; 3.5 2.52; 7.0 5.22; 10.5 8.01; 14.0 10.7; 17.5 12.8; 19.2 13.5; 21.0 13.7; 22.8 13.5; 24.5 12.5", "at_the_highest_stress_r2SCAN": {"space_group": "P2_1/m (11)", "stresses_xx_yy_zz_yz_xz_xy_GPa_tension_positive": [-0.01, -0.01, -0.01, 0.0, 16.0, 0.0], "bonds_in_the_cell_with_their_lengths_unstrained_and_here_ang": ["4 Ta–N: 2.03 to 2.28", "2 Ta–N: 2.05 to 2.30", "4 Ta–N: 2.04 to 2.05", "2 Ta–N: 2.05 to 2.06", "4 Ta–N: 2.03 to 2.02", "4 Ta–N: 1.95 to 1.94", "4 Ta–N: 2.14 to 2.12", "4 Ta–N: 2.05 to 2.00", "4 Ta–N: 2.26 to 2.17", "4 Ta–N: 2.23 to 2.14"], "structure": {"cell_ang": [[5.47, 0.0, 0.0], [-3.266, 0.0, 3.619], [0.0, -10.195, 0.0]], "atoms_ang": ["Ta 3.660 -2.549 0.798", "Ta -1.456 -7.646 2.821", "Ta 4.140 -5.706 0.319", "Ta -1.936 -0.609 3.299", "Ta 4.140 -9.586 0.319", "Ta -1.936 -4.488 3.299", "N -1.205 -2.549 2.768", "N 3.408 -7.646 0.851", "N 5.031 -1.229 0.180", "N -2.828 -6.327 3.439", "N 5.031 -3.868 0.180", "N -2.828 -8.965 3.439", "N 2.665 -0.718 1.197", "N -0.461 -5.815 2.422", "N 2.665 -4.379 1.197", "N -0.461 -9.477 2.422"]}}, "gaps_there_on_HSE06's_mesh_eV": {"HSE06": 1.85, "r2SCAN": 1.27}, "run_times": ["r²SCAN relaxation of the crystal, in VASP (16 atoms): 877 s on 32 vCPUs (AMD EPYC).", "r²SCAN relaxations along the path, in VASP, 2 runs (16 atoms): 1,280 to 1,328 s each on 32 vCPUs (AMD EPYC).", "HSE06 single point at the peak, in VASP (16 atoms): 1,628 s on 32 vCPUs (AMD EPYC).", "r²SCAN single point at the peak, in VASP (16 atoms): 62 s on 32 vCPUs (AMD EPYC).", "r²SCAN phonons and stiffness of the unstrained crystal, in VASP (32 atoms): 2,531 s on 32 vCPUs (AMD EPYC).", "r²SCAN phonons and stiffness of the strained crystal, in VASP (16 atoms): 2,293 s on 32 vCPUs (AMD EPYC).", "PBEsol relaxation of the crystal, in VASP (16 atoms): 207 s on 32 vCPUs (Intel Xeon).", "PBEsol relaxations along the path, in VASP, 2 runs (16 atoms): 328 to 1,366 s each on 32 vCPUs (AMD EPYC, Intel Xeon).", "RPBE relaxation of the crystal, in VASP (16 atoms): 263 s on 32 vCPUs (AMD EPYC).", "RPBE relaxations along the path, in VASP (16 atoms): 1,483 s on 32 vCPUs (Intel Xeon)."]}